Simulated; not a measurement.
{"reaction": "Ta((CH3)3CN)(N(CH3)2)3 + BCl3 → Ta(BCl2NC(CH3)3)(N(CH3)2)3Cl", "what": "Addition in the gas: the B–Cl bond of BCl3 adds across Ta=(CH3)3CN, with Cl going to Ta.", "abbreviations": {"(CH3)3CN": "tert-butylimido, bound by N"}, "about": "One reaction of two uncharged molecules in the gas. The first is a precursor for atomic layer or chemical vapour deposition, a fragment of one or the product of its earlier exchanges, and the other a co-reactant, etchant, by-product or radical that it may meet. Such reactions run where doses overlap, and are only analogues of those on a surface. The reaction was listed by rule, so the same pair may react faster in another way, and its molecules may never have been made. Each is taken as a monomer, though some, such as BH3 and many of Al's, dimerise. Formulas show which atoms are joined, and no multiple bonds.", "method": {"program": "PySCF 2.15.1, in Gaussian basis sets with density fitting. Elements beyond Kr have scalar-relativistic core potentials, and lighter ones no relativity.", "search": "The learned potential OrbMol-v2 searched each molecule's shapes, conformers and spins. It sought the path from random guesses with the bonds half made, and by drawing the free molecules together, and followed each saddle down on both sides. Isomers of one complex are taken to interconvert freely.", "structures": "The lowest few forms of each molecule and the lowest path's saddles were relaxed in ωB97X-D3(BJ), in def2-TZVP with def2-SVP on C and H. So were that path's intermediates, and the reactants' complex and the deepest one where the potential binds them by over 34 kJ/mol, in one whole spin. That functional also gave the harmonic vibrations (by finite differences), the dipoles, the Mayer bond orders and the Hirshfeld charges, whose free atoms are spherical, spin-restricted Hartree–Fock ones.", "energies": "Single points on those structures in def2-TZVPD, with no counterpoise correction. ωB97M-V is the main method, and each molecule has the spin that is lowest in it. Open shells are unrestricted, and so is a singlet saddle, pair's complex or molecule with a partly filled d shell, where ωB97X-D3(BJ) finds that lower. Those states were tested for stability only in that functional, from which the others start. The d⁰ molecules of Cr, Ru and Os were tested too, unless a doubt says otherwise, but are taken as open shells only where all four functionals prefer that by 8 kJ/mol or more, since exact exchange favours it. Other singlet molecules are restricted and untested. r²SCAN has no exact exchange, and usually puts barriers too low. Spin–orbit coupling is left out, but for the levels of free O, OH and halogen atoms, which are from separate first-order PBE0 runs in our DFT code.", "thermal_terms": "Ideal gases at 1 bar, of rigid rotors with unscaled harmonic vibrations, each in one conformer. The entropy of modes under about 100 cm⁻¹ is damped by Grimme's formula. All the methods share these terms.", "rates": "Transition-state theory from the free reactants over each saddle, with Eckart's tunnelling. That is in series with their meeting, as hard spheres 5 Å across, and with the products' parting, by detailed balance with such a meeting (or for a single product, with its falling apart at kT/h). They're forward rates, in the limit of high pressure, with any complex in a steady state. An error of 10 kJ/mol changes one eightfold at 300 °C. The shared entropies' error can be tenfold too, and isn't in the spread."}, "known_errors": ["Against measurements on small molecules, ωB97M-V missed three of our five marks. Its reaction enthalpies are off by 7 kJ/mol on average (8%) in 27 cases with no transition metal, which passed, and by 20 (24%) in 14 with one, which missed. Its 16 rates of abstraction are off threefold on average, which passed. Its 12 other rates are off twentyfold, and their changes between like cases by 106%, which missed. The worst are its only two of transition metals: Ti(NMe2)4 with NH3 is ten million times too slow, for no known reason, and Fe(CO)4 with H2, which changes spin, 20,000 times too fast. Its 20 activation energies are off by 7 kJ/mol (42%), which missed. In that order CCSD(T), which lacks that Ti case, is off by 6%, 16%, elevenfold, eightfold and 21%. Four more cases have no calculated rate. Nearly all the rates are of silanes and germanes, and none is of Mo, W, Ru, Rh or Ir, nor of an exchange between centres, a silylation, an addition to an oxo or a transfer of O.", "In 47 random cases with a rate, most of them small, a separate search from other random starts gave one over ten times higher in 1 (2%), by 300,000 times, and over ten times lower in 2.", "DFT refines only the potential's lowest saddle for a stage, unless that fails. "], "molecules": {"Ta((CH3)3CN)(N(CH3)2)3": {"spin": "singlet", "charges_e": ["Ta +0.67"], "dipole_D": 1.52, "symmetry_number": 3}, "BCl3": {"spin": "singlet", "reacting_bonds": ["B–Cl 1.74 Å, order 1.33"], "charges_e": ["B +0.16"], "dipole_D": 0.0, "symmetry_number": 6}, "Ta(BCl2NC(CH3)3)(N(CH3)2)3Cl": {"spin": "singlet", "reacting_bonds": ["Ta–Cl 2.44 Å, order 0.96", "B–N 1.36 Å, order 1.61"], "charges_e": ["Ta +0.68", "B +0.14"], "dipole_D": 5.34, "symmetry_number": 1}}, "the_parted_bond_in_the_product": "B–Cl 3.58 Å, order 0.00", "reaction_enthalpy_at_298_K_kJ_mol": {"ωB97M-V": -182.1, "PW6B95-D3(BJ)": -183.3, "PBE0-D3(BJ)": -170.3, "r²SCAN-D4": -173.3, "range": "13.0 kJ/mol, 7% of their mean size", "signs": "agree"}, "of_which_zero_point_kJ_mol": 14.9, "reaction_entropy_at_298_K_J_mol_K": -204.3, "ωB97M-V_reaction_free_energy_at_1_bar_kJ_mol": {"100 °C": -106.0, "200 °C": -86.0, "300 °C": -66.4, "400 °C": -47.0}, "paths": [{"whole_spin": "singlet", "tries": 296, "path": "The lowest found. A lower one may exist.", "stages": [{"imaginary_mode_cm-1": "101i", "enthalpy_over_the_free_reactants_at_298_K_kJ_mol": {"ωB97M-V": -11.4, "PW6B95-D3(BJ)": -9.3, "PBE0-D3(BJ)": -7.1, "r²SCAN-D4": -6.5, "range": "4.9 kJ/mol, 57% of their mean size", "signs": "agree"}, "of_which_zero_point_kJ_mol": 3.4, "entropy_at_298_K_J_mol_K": -183.8, "parting": ["B–Cl 1.76 Å, order 1.21"], "forming": ["Ta–Cl 3.28 Å, order 0.12", "B–N 2.74 Å, order 0.10"], "charge_on_the_first_reactants_atoms_e": -0.04, "structure_Å": "Ta 0.00 0.00 0.00; C -1.15 2.94 -1.55; H -0.59 3.15 -0.63; H -1.30 3.88 -2.09; H -2.14 2.54 -1.26; C -0.40 1.91 -2.41; C 1.01 2.45 -2.73; H 1.57 1.73 -3.34; H 1.57 2.62 -1.80; H 0.95 3.41 -3.28; C -1.18 1.71 -3.71; H -2.18 1.31 -3.50; H -1.31 2.67 -4.24; H -0.67 1.02 -4.39; N -0.26 0.67 -1.66; C 2.93 -0.64 -0.85; H 2.57 -0.18 -1.78; H 3.24 -1.68 -1.07; H 3.83 -0.09 -0.52; N 1.90 -0.59 0.17; C 2.35 -1.13 1.44; H 2.59 -2.21 1.36; H 3.25 -0.60 1.80; H 1.57 -1.01 2.21; C -1.39 -2.02 1.68; H -2.25 -1.88 2.36; H -0.48 -1.75 2.24; H -1.33 -3.09 1.42; N -1.52 -1.19 0.49; C -2.72 -1.50 -0.27; H -2.70 -2.54 -0.64; H -2.81 -0.82 -1.13; H -3.62 -1.38 0.36; C -1.31 1.86 2.04; H -1.17 1.95 3.13; H -1.65 2.85 1.67; H -2.12 1.14 1.85; N -0.09 1.43 1.38; C 1.02 2.34 1.64; H 1.22 2.42 2.73; H 0.81 3.36 1.26; H 1.93 1.98 1.15; Cl 0.33 -2.71 -1.81; B -0.08 -1.63 -3.14; Cl 1.21 -1.03 -4.16; Cl -1.73 -1.63 -3.72"}, {"saddle_between": "an intermediate with both the old and the new bonds and the product, by descents in DFT", "imaginary_mode_cm-1": "43i", "enthalpy_over_the_free_reactants_at_298_K_kJ_mol": {"ωB97M-V": -120.4, "PW6B95-D3(BJ)": -123.6, "PBE0-D3(BJ)": -115.2, "r²SCAN-D4": -113.1, "range": "10.5 kJ/mol, 9% of their mean size", "signs": "agree"}, "of_which_zero_point_kJ_mol": 9.7, "entropy_at_298_K_J_mol_K": -212.0, "parting": ["B–Cl 2.05 Å, order 0.75"], "forming": ["Ta–Cl 2.71 Å, order 0.45", "B–N 1.45 Å, order 1.13"], "other_bonds_between_the_two": ["Ta–Cl 2.73 Å, order 0.40"], "charge_on_the_first_reactants_atoms_e": 0.2, "structure_Å": "Ta 0.00 0.00 0.00; C -2.09 2.41 -1.29; H -1.46 2.82 -0.50; H -2.71 3.22 -1.69; H -2.77 1.67 -0.83; C -1.26 1.78 -2.41; C -0.31 2.85 -2.98; H 0.30 2.44 -3.80; H 0.36 3.22 -2.20; H -0.89 3.70 -3.38; C -2.20 1.27 -3.51; H -2.90 0.52 -3.11; H -2.80 2.11 -3.91; H -1.65 0.82 -4.34; N -0.49 0.64 -1.86; C 2.44 -0.66 1.70; H 2.44 0.43 1.77; H 3.30 -0.96 1.06; H 2.61 -1.08 2.71; N 1.18 -1.15 1.17; C 1.15 -2.60 1.14; H 1.91 -3.02 0.46; H 1.34 -3.00 2.15; H 0.17 -2.97 0.81; C -1.87 -1.35 1.98; H -2.69 -0.83 2.51; H -0.95 -1.27 2.57; H -2.14 -2.42 1.90; N -1.68 -0.78 0.65; C -2.84 -1.01 -0.20; H -3.05 -2.09 -0.28; H -2.66 -0.63 -1.21; H -3.74 -0.52 0.22; C -0.29 1.85 2.35; H 0.51 1.99 3.10; H -0.94 2.75 2.38; H -0.90 1.00 2.66; N 0.26 1.65 1.02; C 1.06 2.78 0.59; H 1.90 2.96 1.29; H 0.46 3.71 0.54; H 1.49 2.60 -0.40; Cl 2.22 0.25 -1.53; B 0.50 -0.16 -2.56; Cl 0.24 -1.96 -1.88; Cl 0.85 -0.16 -4.31"}], "lowest_complexes_found": [{"what": "an intermediate with both the old and the new bonds", "enthalpy_over_the_free_reactants_at_298_K_kJ_mol": {"ωB97M-V": -154.9, "PW6B95-D3(BJ)": -151.4, "PBE0-D3(BJ)": -151.6, "r²SCAN-D4": -146.1, "range": "8.8 kJ/mol, 6% of their mean size", "signs": "agree"}, "entropy_at_298_K_J_mol_K": -205.4, "parting": ["B–Cl 1.99 Å, order 0.74"], "forming": ["Ta–Cl 2.59 Å, order 0.52", "B–N 1.50 Å, order 1.03"], "charge_on_the_first_reactants_atoms_e": 0.29}]}], "rates": {"°C": [100, 200, 300, 400], "log10_rate_constant_cm3_per_molecule_and_s": {"ωB97M-V": [-14.5, -14.7, -14.9, -14.9], "PW6B95-D3(BJ)": [-14.8, -15.0, -15.1, -15.1], "PBE0-D3(BJ)": [-15.1, -15.2, -15.3, -15.3], "r²SCAN-D4": [-15.2, -15.3, -15.3, -15.3], "range": [0.7, 0.6, 0.4, 0.4]}, "ωB97M-V_log10_chance_per_collision": [-4.9, -5.2, -5.3, -5.4], "ωB97M-V_limited_at_300_°C_by": "a saddle", "ωB97M-V_tunnelling_factor_at_the_highest_saddle": [1.0, 1.0, 1.0, 1.0]}, "doubts": ["A single product has to lose its energy in collisions, so at a reactor's low pressure the rate can be far lower, or the product may fall apart in another way.", "Some of these results are doubtful; see the notes after them."], "notes_on_the_results": {"doubts": ["In ωB97X-D3(BJ) Ta(BCl2NC(CH3)3)(N(CH3)2)3Cl has a singlet form at least 76 kJ/mol lower, in which a new B–N bond has formed, so it may not last.", "DFT didn't confirm the potential's lowest saddle for a stage of the singlet path, so the one given is from its next, which was up to 39 kJ/mol higher.", "Its highest saddle lies below the free reactants in electronic energy, where transition-state theory overstates the rate. No barrier was sought on the way into the complex before it."]}, "run_times": ["search over shapes, conformers and spins, with the learned potential OrbMol-v2, 2 runs (42 to 46 atoms): 234 to 445 s each on 16 vCPUs (AMD EPYC).", "ωB97X-D3(BJ) relaxations and vibrations, and single points in four functionals, in PySCF, 2 runs (42 to 46 atoms): 6,239 to 12,335 s each on 32 vCPUs (AMD EPYC).", "search over shapes, conformers and spins, with the learned potential OrbMol-v2 (4 atoms): 11 s on 4 vCPUs (AMD EPYC).", "ωB97X-D3(BJ) relaxations and vibrations, and single points in four functionals, in PySCF (4 atoms): 66 s on 4 vCPUs (AMD EPYC).", "search for a reaction's path, with the learned potential OrbMol-v2 (46 atoms): 2,680 s on 16 vCPUs (Intel Xeon).", "ωB97X-D3(BJ) saddle search and vibrations, and single points in four functionals, in PySCF, 2 runs (46 atoms): 16,612 to 44,025 s each on 32 vCPUs (AMD EPYC).", "ωB97X-D3(BJ) relaxation of a complex, its vibrations, and single points in four functionals, in PySCF (46 atoms): 15,154 s on 32 vCPUs (AMD EPYC).", "search for a reaction's path, with the learned potential OrbMol-v2 (46 atoms): 3,036 s on 32 vCPUs (Intel Xeon)."]}